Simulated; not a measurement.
{"formula": "Sb2Po2Se", "space_group": "R-3m", "property": "orbital make-up of the electronic states", "method": {"name": "r²SCAN+rVV10, with Löwdin's projections of the states", "program": "our DFT code", "known_error": "In our tests on 61 crystals, our DFT code and VASP agreed within 0.05 eV on a centre and 1 point on a share nine times in ten, but another choice of orbitals often changes a share by 10 to 60% of itself, and typically moves a centre by 0.1 eV, or by 0.3 for an early metal's d and 0.7 for a metal's p."}, "notes": ["Our DFT code projects the states on free atoms' orbitals, made orthogonal by Löwdin's method, and our own script averages over energy, so counts and shares are approximate.", "A shell's centre is the mean energy of the middle 80% of its filled states, over all its element's atoms, and its marks are the means around their 10% and 90% points. Its count includes its share of the bonds, so a formally empty shell has one too.", "Energies are from the Fermi level, and states are counted down to −17 eV. A shell may have gaps between its marks, so its centre is a mean and needn't be a level. Weight in a distant band can pull a mark far out, and the centre too.", "Densities of states are of both spins, and are converged to about 5%, except beside narrow peaks and in dips. Those at the Fermi level are averaged over about 0.1 eV, so beside a steep edge they take in its tail.", "The rest of the states lies in shells that aren't named, such as most elements' outer s, or in no orbital, as between the atoms.", "These states are calculated without spin–orbit coupling, which would split Po 6p, Sb 5p and Se 4p.", "The remaining notes are on the crystal's structure and ground state.", "Nearly all the compounds of Po from which the hull is built are copies of like elements' compounds, so a missing competing phase is likelier than usual."], "caution": "The crystal's structure or ground state is in some doubt; see the notes after the results.", "values": {"filled_shells": {"Sb 5s": {"electrons_per_atom": 1.9, "centre_eV": -8.92, "lower_mark_eV": -11.9, "upper_mark_eV": -2.2}, "Sb 5p": {"electrons_per_atom": 2.7, "centre_eV": -3.78, "lower_mark_eV": null, "upper_mark_eV": -1.8}, "Po 6p": {"electrons_per_atom": 4.1, "centre_eV": -2.75, "lower_mark_eV": -6.0, "upper_mark_eV": -0.9}, "Se 4p": {"electrons_per_atom": 4.5, "centre_eV": -3.18, "lower_mark_eV": -6.6, "upper_mark_eV": -0.9}}, "states_at_the_fermi_level_per_eV_per_atom": 0.001, "mean_states_per_eV_per_atom_in_ranges_from_the_fermi_level": {"−1.5 to 0 eV": 0.5, "−0.3 to 0 eV": 0.019, "0 to 0.3 eV": 0.006, "0 to 1.5 eV": 0.43}, "shares_at_the_fermi_level_percent": {"Po 6p": 40, "Sb 5p": 26, "Se 4p": 14, "Sb 5s": 12, "the rest": 7}, "states_at_the_fermi_level_per_eV_per_atom_of_its_element": {"Sb 5s": 0.0, "Sb 5p": 0.001, "Po 6p": 0.001, "Se 4p": 0.001}}, "structure": {"cell": {"a": 4.275, "c": 30.493}, "sites": [["Sb", "6c", 0, 0, 0.3906], ["Po", "6c", 0, 0, 0.2167], ["Se", "3a", 0, 0, 0]], "relaxed_in": "r²SCAN+rVV10", "starting_structure": "a guess, made by putting other elements into another crystal's structure, with its cell estimated from like compounds, by learned potentials and a fit to DFT's volumes"}, "ground_state": {"method": "r²SCAN+rVV10", "program": "our DFT code", "energy_above_hull_meV_per_atom": 0, "magnetic_order": "none"}, "notes_on_the_results": {"notes": ["Part of Sb 5p lies far down, among the s bands, which pull its lower mark down to −9.4 eV, so that isn't given as a value.", "Within 1.5 eV of the Fermi level the density of states, per eV and atom and averaged over about 0.1 eV, is highest (0.85) at +1.25 eV. Unaveraged, it is under 0.002, as in a gap or a very light band, from about −0.17 to +0.17 eV.", "The remaining notes are on the crystal's structure and ground state.", "The ground state's bands, in r²SCAN+rVV10, touch or overlap only slightly, and that functional can close a real gap."]}, "run_times": {"this_property": ["Our DFT code, r²SCAN+rVV10 single point with density of states (5 atoms, 8×8×8 k-mesh, 18×18×18 k-mesh for the density of states): 29 s on 16 vCPUs (Intel Xeon)."]}}